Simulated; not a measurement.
{"series": "Ru at the grain boundaries of Cu (fcc)", "what_changes": "the boundary", "about": "These values are gathered from the members' own records, and the series may have further members that aren't given here. A pair of members is compared in the methods that have both. The methods disagree on it if two put it in opposite orders, each by more than any stated margin, and it's otherwise too close to tell if one is within that margin. Signs are counted likewise. A percentage is null where the mean size is within the margin. Agreement between methods doesn't show that they're right.", "quantities": [{"quantity": "segregation energy, in eV: the guest's lowest form at the boundary less its lowest in the bulk, so negative where it's bound", "methods_and_checks": ["r²SCAN relaxations, from a learned potential's search, with the other methods as single points on those structures, scaled to their own lattices. They're at 0 K, with one guest in a small periodic cell. In our tests on 14 cases in metals, twice the area moved the lowest segregation energy by 0.04 eV on average (6% of the mean size, and at most 0.20 eV), and the change in the work of separation by 0.05 eV on average (5% of the mean size, and at most 0.39 eV). Harder searches on other potentials found a form over 0.05 eV lower, in the bulk or at the boundary, in none of 40 random cases, and on the faces in 1 of 40. This sort missed its lab check, of segregation energies in metals. Differences between guests' enthalpies in one metal were off by 0.43 eV, or 139% of their measured size. The median of three of our higher-energy boundaries stood for a polycrystal. Ours is the lowest site's energy at 0 K, while a measurement is made hot, and averages over many sites."], "members": [{"member": "Σ3 (111)[1-10] symmetric tilt boundary", "r²SCAN": 0.05, "PBEsol": 0.05, "RPBE": 0.03}, {"member": "Σ11 (113)[1-10] symmetric tilt boundary", "r²SCAN": 0.0, "PBEsol": -0.01, "RPBE": 0.03}, {"member": "Σ7 (111) twist boundary", "r²SCAN": 0.02, "PBEsol": 0.02, "RPBE": 0.04}, {"member": "Σ3 (112)[1-10] symmetric tilt boundary", "r²SCAN": -0.08, "PBEsol": -0.08, "RPBE": -0.03}, {"member": "Σ9 (114)[1-10] symmetric tilt boundary", "r²SCAN": -0.22, "PBEsol": -0.22, "RPBE": -0.11}, {"member": "Σ9 (111)/(-1-15)[1-10] asymmetric tilt boundary", "r²SCAN": -0.15, "PBEsol": -0.15, "RPBE": -0.07}, {"member": "Σ27 (115)[1-10] symmetric tilt boundary", "r²SCAN": -0.19, "PBEsol": -0.19, "RPBE": -0.09}, {"member": "Σ11 (332)[1-10] symmetric tilt boundary", "r²SCAN": -0.06, "PBEsol": -0.06, "RPBE": 0.02}, {"member": "Σ5 (001) twist boundary", "r²SCAN": -0.09, "PBEsol": -0.05, "RPBE": 0.03}, {"member": "Σ13 (320)[001] symmetric tilt boundary", "r²SCAN": -0.17, "PBEsol": -0.16, "RPBE": -0.04}, {"member": "Σ9 (221)[1-10] symmetric tilt boundary", "r²SCAN": 0.02, "PBEsol": 0.01, "RPBE": 0.03}, {"member": "Σ19 (331)[1-10] symmetric tilt boundary", "r²SCAN": -0.12, "PBEsol": -0.12, "RPBE": -0.06}, {"member": "Σ13 (431)[-111] symmetric tilt boundary", "r²SCAN": -0.12, "PBEsol": -0.12, "RPBE": 0.01}, {"member": "Σ13 (510)[001] symmetric tilt boundary", "r²SCAN": -0.28, "PBEsol": -0.18, "RPBE": -0.01}, {"member": "Σ7 (321)[-111] symmetric tilt boundary", "r²SCAN": -0.15, "PBEsol": -0.14, "RPBE": -0.03}, {"member": "Σ5 (310)[001] symmetric tilt boundary", "r²SCAN": -0.28, "PBEsol": -0.24, "RPBE": -0.08}, {"member": "Σ17 (410)[001] symmetric tilt boundary", "r²SCAN": -0.29, "PBEsol": -0.21, "RPBE": -0.04}, {"member": "Σ5 (210)[001] symmetric tilt boundary", "r²SCAN": -0.08, "PBEsol": -0.07, "RPBE": 0.03}], "agreement": {"margin": 0.05, "all methods": {"on_each_member's_sign": {"agree": 5, "disagree": 0, "too_close_to_tell": 13}, "on_each_pair's_order": {"agree": 63, "disagree": 4, "too_close_to_tell": 86}}, "PBEsol against r²SCAN": {"on_each_member's_sign": {"agree": 13, "disagree": 0, "too_close_to_tell": 5}, "on_each_pair's_order": {"agree": 105, "disagree": 0, "too_close_to_tell": 48}, "mean_difference": 0.015, "mean_absolute_difference_as_percent_of_the_mean_size": 13.1, "mean_absolute_difference_in_changes_between_members_as_percent_of_their_mean_size": 23.2}, "RPBE against r²SCAN": {"on_each_member's_sign": {"agree": 5, "disagree": 0, "too_close_to_tell": 13}, "on_each_pair's_order": {"agree": 63, "disagree": 4, "too_close_to_tell": 86}, "mean_difference": 0.103, "mean_absolute_difference_as_percent_of_the_mean_size": 79.7, "mean_absolute_difference_in_changes_between_members_as_percent_of_their_mean_size": 70.8}}}, {"quantity": "change in the ideal work of separation, in eV for each guest, when the boundary is parted into two free faces, with the guest in its lowest form on or just under either face", "methods_and_checks": ["r²SCAN relaxations, from a learned potential's search, with the other methods as single points on those structures, scaled to their own lattices. They're at 0 K, with one guest in a small periodic cell. In our tests on 14 cases in metals, twice the area moved the lowest segregation energy by 0.04 eV on average (6% of the mean size, and at most 0.20 eV), and the change in the work of separation by 0.05 eV on average (5% of the mean size, and at most 0.39 eV). Harder searches on other potentials found a form over 0.05 eV lower, in the bulk or at the boundary, in none of 40 random cases, and on the faces in 1 of 40. This sort passed its lab check, of the sign of a guest's effect on cohesion in metals. Most of those measurements are loose, and the size of the change is unchecked."], "members": [{"member": "Σ3 (111)[1-10] symmetric tilt boundary", "r²SCAN": 0.09, "PBEsol": 0.09, "RPBE": 0.09}, {"member": "Σ11 (113)[1-10] symmetric tilt boundary", "r²SCAN": 0.03, "PBEsol": 0.03, "RPBE": -0.03}, {"member": "Σ7 (111) twist boundary", "r²SCAN": 0.09, "PBEsol": 0.1, "RPBE": 0.07}, {"member": "Σ3 (112)[1-10] symmetric tilt boundary", "r²SCAN": 0.11, "PBEsol": 0.11, "RPBE": 0.05}, {"member": "Σ9 (114)[1-10] symmetric tilt boundary", "r²SCAN": 0.37, "PBEsol": 0.44, "RPBE": 0.4}, {"member": "Σ9 (111)/(-1-15)[1-10] asymmetric tilt boundary", "r²SCAN": 0.11, "PBEsol": 0.12, "RPBE": 0.04}, {"member": "Σ27 (115)[1-10] symmetric tilt boundary", "r²SCAN": 0.2, "PBEsol": 0.21, "RPBE": 0.08}, {"member": "Σ11 (332)[1-10] symmetric tilt boundary", "r²SCAN": 0.1, "PBEsol": 0.11, "RPBE": 0.05}, {"member": "Σ5 (001) twist boundary", "r²SCAN": 0.04, "PBEsol": 0.0, "RPBE": -0.08}, {"member": "Σ13 (320)[001] symmetric tilt boundary", "r²SCAN": 0.07, "PBEsol": 0.08, "RPBE": -0.04}, {"member": "Σ9 (221)[1-10] symmetric tilt boundary", "r²SCAN": 0.05, "PBEsol": 0.06, "RPBE": 0.06}, {"member": "Σ19 (331)[1-10] symmetric tilt boundary", "r²SCAN": 0.17, "PBEsol": 0.18, "RPBE": 0.13}, {"member": "Σ13 (431)[-111] symmetric tilt boundary", "r²SCAN": 0.13, "PBEsol": 0.14, "RPBE": -0.01}, {"member": "Σ13 (510)[001] symmetric tilt boundary", "r²SCAN": 0.24, "PBEsol": 0.15, "RPBE": -0.01}, {"member": "Σ7 (321)[-111] symmetric tilt boundary", "r²SCAN": 0.11, "PBEsol": 0.11, "RPBE": -0.01}, {"member": "Σ5 (310)[001] symmetric tilt boundary", "r²SCAN": 0.21, "PBEsol": 0.18, "RPBE": 0.01}, {"member": "Σ17 (410)[001] symmetric tilt boundary", "r²SCAN": 0.25, "PBEsol": 0.18, "RPBE": 0.01}, {"member": "Σ5 (210)[001] symmetric tilt boundary", "r²SCAN": -0.04, "PBEsol": -0.04, "RPBE": -0.13}], "agreement": {"margin": 0.05, "all methods": {"on_each_member's_sign": {"agree": 5, "disagree": 0, "too_close_to_tell": 13}, "on_each_pair's_order": {"agree": 59, "disagree": 13, "too_close_to_tell": 81}}, "PBEsol against r²SCAN": {"on_each_member's_sign": {"agree": 14, "disagree": 0, "too_close_to_tell": 4}, "on_each_pair's_order": {"agree": 93, "disagree": 0, "too_close_to_tell": 60}, "mean_difference": -0.00444, "mean_absolute_difference_as_percent_of_the_mean_size": 15.8, "mean_absolute_difference_in_changes_between_members_as_percent_of_their_mean_size": 31.7}, "RPBE against r²SCAN": {"on_each_member's_sign": {"agree": 5, "disagree": 0, "too_close_to_tell": 13}, "on_each_pair's_order": {"agree": 59, "disagree": 13, "too_close_to_tell": 81}, "mean_difference": -0.0917, "mean_absolute_difference_as_percent_of_the_mean_size": 71.8, "mean_absolute_difference_in_changes_between_members_as_percent_of_their_mean_size": 85.1}}}]}